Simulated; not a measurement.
{"material": "TiGa3", "structure_type": "space group I4/mmm", "space_group": "I4/mmm (139)", "method": "Plane-wave PAW DFT, on a perfect, fully ordered crystal. r²SCAN, PBEsol and RPBE each relaxed it at 0 K within its space group, and searched its primitive cell for a lower electronic or magnetic state. Each keeps its own lattice. The main method is r²SCAN, whose lattice and moments any further method takes, with no such search. Spin–orbit coupling is left out unless it's named. The values are thermal means at 295 K over the interpolated bands' Fermi surface, of both spins. ρλ is the resistivity times the mean free path if every state has the same path, and at equal specularity and reflection a lower one usually means that walls and grain boundaries cost less. Its mean is that of the mean conductivity. The ballistic conductance is per area of the named plane. Sheets are counted in the double-zone scheme where the space group sticks bands together. These values have no lab check of their own.", "conventional_cell_by_method": {"r²SCAN": {"a_A": 3.7616, "c_A": 8.7313}, "PBEsol": {"a_A": 3.7466, "c_A": 8.6763}, "RPBE": {"a_A": 3.8401, "c_A": 8.9017}}, "primitive_cell_in_r²SCAN": {"vectors_A": [[-1.8808, 1.8808, 4.3657], [1.8808, -1.8808, 4.3657], [1.8808, 1.8808, -4.3657]], "fractional_sites": [["Ti", 0.0, 0.0, 0.0], ["Ga", 0.5, 0.5, 0.0], ["Ga", 0.75, 0.25, 0.5], ["Ga", 0.25, 0.75, 0.5]]}, "by_method": {"r²SCAN": {"rho_lambda_1e-16_ohm_m2": {"along a": 14.0, "along c": 15.1, "mean": 14.3}, "ballistic_conductance_1e15_S_m2": {"(001)": 0.495, "(100)": 0.547, "(110)": 0.499, "(101)": 0.548, "(111)": 0.504, "mean over all planes": 0.524}, "area_of_both_spins_per_A2": 21.3, "mean_speed_1e5_m_s": 6.8, "states_per_eV_and_atom": 0.324}, "PBEsol": {"rho_lambda_1e-16_ohm_m2": {"along a": 13.8, "along c": 15.2, "mean": 14.3}, "ballistic_conductance_1e15_S_m2": {"(001)": 0.494, "(100)": 0.552, "(110)": 0.501, "(101)": 0.553, "(111)": 0.506, "mean over all planes": 0.526}, "area_of_both_spins_per_A2": 21.4, "mean_speed_1e5_m_s": 6.3, "states_per_eV_and_atom": 0.345}, "RPBE": {"rho_lambda_1e-16_ohm_m2": {"along a": 14.4, "along c": 15.8, "mean": 14.8}, "ballistic_conductance_1e15_S_m2": {"(001)": 0.474, "(100)": 0.531, "(110)": 0.483, "(101)": 0.531, "(111)": 0.488, "mean over all planes": 0.506}, "area_of_both_spins_per_A2": 20.6, "mean_speed_1e5_m_s": 6.04, "states_per_eV_and_atom": 0.374}, "r²SCAN with spin–orbit coupling": {"rho_lambda_1e-16_ohm_m2": {"along a": 13.9, "along c": 15.1, "mean": 14.3}, "ballistic_conductance_1e15_S_m2": {"(001)": 0.496, "(100)": 0.548, "(110)": 0.499, "(101)": 0.549, "(111)": 0.505, "mean over all planes": 0.525}, "area_of_both_spins_per_A2": 21.4, "mean_speed_1e5_m_s": 6.8, "states_per_eV_and_atom": 0.325}, "LAK": {"rho_lambda_1e-16_ohm_m2": {"along a": 14.0, "along c": 15.2, "mean": 14.4}, "ballistic_conductance_1e15_S_m2": {"(001)": 0.494, "(100)": 0.546, "(110)": 0.498, "(101)": 0.546, "(111)": 0.503, "mean over all planes": 0.522}, "area_of_both_spins_per_A2": 21.3, "mean_speed_1e5_m_s": 7.05, "states_per_eV_and_atom": 0.312}, "TASK": {"rho_lambda_1e-16_ohm_m2": {"along a": 14.0, "along c": 14.9, "mean": 14.3}, "ballistic_conductance_1e15_S_m2": {"(001)": 0.499, "(100)": 0.548, "(110)": 0.5, "(101)": 0.549, "(111)": 0.505, "mean over all planes": 0.525}, "area_of_both_spins_per_A2": 21.4, "mean_speed_1e5_m_s": 7.31, "states_per_eV_and_atom": 0.303}, "HSE06": {"rho_lambda_1e-16_ohm_m2": {"along a": 14.1, "along c": 15.2, "mean": 14.4}, "ballistic_conductance_1e15_S_m2": {"(001)": 0.491, "(100)": 0.54, "(110)": 0.498, "(101)": 0.543, "(111)": 0.501, "mean over all planes": 0.519}, "area_of_both_spins_per_A2": 21.2, "mean_speed_1e5_m_s": 8.21, "states_per_eV_and_atom": 0.265}}, "mean_rho_lambda": {"range_across_methods_as_percent_of_their_mean": 4.0, "over_copper's_in_the_same_functional": {"r²SCAN": 2.18, "PBEsol": 2.19, "RPBE": 2.14, "r²SCAN with spin–orbit coupling": 2.17, "LAK": 2.18, "TASK": 2.17, "HSE06": 2.19}}, "sheets_in_r²SCAN_at_0_K_with_at_least_1_percent_of_the_area": [{"copies": 1, "form": "open", "percent_of_the_area": 72.0, "mean_speed_1e5_m_s": 7.54}, {"copies": 1, "form": "closed, around holes", "percent_of_the_area": 22.0, "mean_speed_1e5_m_s": 4.74}, {"copies": 4, "form": "closed, around holes", "percent_of_the_area": 5.4, "mean_speed_1e5_m_s": 5.31}], "percent_of_the_projected_states_within_0.1_eV_of_the_Fermi_level_in_r²SCAN": {"Ti d": 68, "Ga s": 4, "Ga p": 26, "Ga d": 2}, "run_times": ["r²SCAN relaxation of the crystal, with a search for lower electronic states, in the DFT code (4 atoms): 289 s on 32 vCPUs (Intel Xeon).", "PBEsol relaxation of the crystal, with a search for lower electronic states, in the DFT code (4 atoms): 376 s on 32 vCPUs (Intel Xeon).", "RPBE relaxation of the crystal, with a search for lower electronic states, in the DFT code (4 atoms): 381 s on 32 vCPUs (Intel Xeon).", "r²SCAN Fermi surface, in the DFT code (4 atoms): 25 s on 16 vCPUs (AMD EPYC 9755).", "PBEsol Fermi surface, in the DFT code (4 atoms): 8 s on 16 vCPUs (AMD EPYC).", "RPBE Fermi surface, in the DFT code (4 atoms): 8 s on 16 vCPUs (AMD EPYC).", "r²SCAN with spin–orbit coupling Fermi surface, in the DFT code (4 atoms): 22 s on 16 vCPUs (AMD EPYC 9R45).", "LAK Fermi surface, in the DFT code (4 atoms): 11 s on 16 vCPUs (AMD EPYC).", "TASK Fermi surface, in the DFT code (4 atoms): 37 s on 16 vCPUs (Intel Xeon).", "HSE06 Fermi surface, in the DFT code (4 atoms): 27 s on 16 vCPUs (AMD EPYC)."]}